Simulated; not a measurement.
{"series": "Adsorption of OHx on hydroxylated monoclinic ZrO₂(-111), with 4.5 bridging OH per nm², beyond DFT", "what_changes": "the number of H", "about": "These values are gathered from the members' own records, and the series may have further members that aren't given here. A pair of members is compared in the methods that have both. The methods disagree on it if two put it in opposite orders, each by more than any stated margin, and it's otherwise too close to tell if one is within that margin. Signs are counted likewise. A percentage is null where the mean size is within the margin. Agreement between methods doesn't show that they're right.", "quantities": [{"quantity": "adsorption energy, in eV", "methods_and_checks": ["Plane-wave PAW DFT, with one adsorbate in a periodic slab's cell. A learned potential proposed the poses, r²SCAN+rVV10 relaxed the best, and the other functionals took its lowest structure, which they relaxed again on metals and left as it was elsewhere, so another form may be lower in them. Each value is for the lowest structure found in which the adsorbate stays whole, counted from the clean slab and the free adsorbate, and is negative for binding. A member that reacted in every start, or in effect in its lowest structure, is missing. Reactions weren't searched for and no barrier was calculated, so a member with no remark on a lower product may be only metastable too. Members can also differ in their cell, as each one's coverage shows, and unlike surfaces in their slab's thickness and in how fully they're ended. The methods beyond DFT are single points on r²SCAN+rVV10's structures. The RPA takes the whole slab and PBEsol's orbitals, and rSE adds renormalised single excitations. A CCSD(T)-corrected value is RPA+rSE's on the slab, or failing that r²SCAN+rVV10's, plus CCSD(T)'s difference from it on a capped cluster."], "members": [{"member": "O", "note": "0.8 per nm²; O bonded to the surface's Zr at 2.19 Å, with 1 Zr–O bond of the slab opened, reaching below the outermost atoms; in r²SCAN+rVV10 its class is unchecked against measurements; in RPA+rSE its class is unchecked against measurements", "RPA+rSE": -2.58, "RPA": -2.27, "r²SCAN+rVV10": -2.66, "rev-vdW-DF2": -2.92, "RPBE-D3": -2.41, "HSE06-D3": -2.45, "ωB97M-V": -2.52}, {"member": "H2O", "note": "0.8 per nm²; O bonded to the surface's Zr at 2.26 Å, hydrogen-bonded, with 1 Zr–O bond of the slab opened; in r²SCAN+rVV10 its class is unchecked against measurements; in RPA+rSE its class is unchecked against measurements", "RPA+rSE": -1.07, "RPA": -1.03, "r²SCAN+rVV10": -1.23, "rev-vdW-DF2": -1.09, "RPBE-D3": -1.0, "HSE06-D3": -1.21, "ωB97M-V": -1.15}], "agreement": {"margin": 0.05, "all methods": {"on_each_member's_sign": {"agree": 2, "disagree": 0}, "on_each_pair's_order": {"agree": 1, "disagree": 0}}, "RPA against RPA+rSE": {"on_each_member's_sign": {"agree": 2, "disagree": 0}, "on_each_pair's_order": {"agree": 1, "disagree": 0}, "mean_difference": 0.175, "mean_absolute_difference_as_percent_of_the_mean_size": 9.6, "mean_absolute_difference_in_changes_between_members_as_percent_of_their_mean_size": 17.9}, "r²SCAN+rVV10 against RPA+rSE": {"on_each_member's_sign": {"agree": 2, "disagree": 0}, "on_each_pair's_order": {"agree": 1, "disagree": 0}, "mean_difference": -0.12, "mean_absolute_difference_as_percent_of_the_mean_size": 6.6, "mean_absolute_difference_in_changes_between_members_as_percent_of_their_mean_size": 5.3}, "rev-vdW-DF2 against RPA+rSE": {"on_each_member's_sign": {"agree": 2, "disagree": 0}, "on_each_pair's_order": {"agree": 1, "disagree": 0}, "mean_difference": -0.18, "mean_absolute_difference_as_percent_of_the_mean_size": 9.9, "mean_absolute_difference_in_changes_between_members_as_percent_of_their_mean_size": 21.2}, "RPBE-D3 against RPA+rSE": {"on_each_member's_sign": {"agree": 2, "disagree": 0}, "on_each_pair's_order": {"agree": 1, "disagree": 0}, "mean_difference": 0.12, "mean_absolute_difference_as_percent_of_the_mean_size": 6.6, "mean_absolute_difference_in_changes_between_members_as_percent_of_their_mean_size": 6.6}, "HSE06-D3 against RPA+rSE": {"on_each_member's_sign": {"agree": 2, "disagree": 0}, "on_each_pair's_order": {"agree": 1, "disagree": 0}, "mean_difference": -0.005, "mean_absolute_difference_as_percent_of_the_mean_size": 7.4, "mean_absolute_difference_in_changes_between_members_as_percent_of_their_mean_size": 17.9}, "ωB97M-V against RPA+rSE": {"on_each_member's_sign": {"agree": 2, "disagree": 0}, "on_each_pair's_order": {"agree": 1, "disagree": 0}, "mean_difference": -0.01, "mean_absolute_difference_as_percent_of_the_mean_size": 3.8, "mean_absolute_difference_in_changes_between_members_as_percent_of_their_mean_size": 9.3}}}]}